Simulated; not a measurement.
{"formula": "Sr6InRu2O12", "space_group": "C2/m", "property": "magnetic ground state among collinear orders", "method": {"name": "r²SCAN", "program": "dft", "known_error": "On oxides and halides that come out as metals without a U in our tests, it told rightly whether a magnet has a net moment or is an antiferromagnet in 25 of 44, and gave moments to 32 of 38 that have no magnetic order. Its competing phases and elements may have used one too. Put on one zero, their energies agreed within 0.13 meV per atom in nine of ten, but about one magnetic run in fifty ended in another state."}, "notes": ["The moments are spins alone, and a site's is that within a sphere whose radius is about 0.4 of its atom's shortest bond. That holds only a third to three quarters of a 4d or 5d ion's spin.", "A label such as O1 counts that element's sites, in the structure's order.", "Without a U, r²SCAN can turn an insulating oxide or halide with moments into a metal.", "r²SCAN can give a metal moments that are too large, or that the real one lacks, and can choose the wrong order."], "caution": "Some of these results are doubtful; see the notes after them.", "values": {"magnetic_order": "ferromagnetic", "kind_of_order_is_decided_in_this_method": false, "net_moment_μB_per_formula_unit": 5.0, "magnetisation_T": 0.19, "site_moments_μB": {"Ru": 1.33, "O1": 0.18, "O3": 0.11, "O4": 0.12, "O5": 0.08}, "spin_polarisation_at_fermi_level_percent": -100, "whole_band_gap_of_the_insulating_spin_eV": 2.1, "list_of_orders": [{"order": "parallel spins", "energy_meV_per_magnetic_atom": 0}, {"order": "spins opposed in none of the Ru–Ru pairs at 3.95 Å, all at 5.75 Å and 2/3 at 6.86 Å", "energy_meV_per_magnetic_atom": 0.4}, {"order": "spins opposed in none of the Ru–Ru pairs at 3.95 Å, all at 5.75 Å and 1/3 at 6.86 Å", "energy_meV_per_magnetic_atom": 1.3}, {"order": "spins opposed in none of the Ru–Ru pairs at 3.95 Å, none at 5.75 Å and all at 6.86 Å", "energy_meV_per_magnetic_atom": 1.7}, {"order": "spins opposed in all of the Ru–Ru pairs at 3.95 Å, all at 5.75 Å and 1/3 at 6.86 Å", "energy_meV_per_magnetic_atom": 71}]}, "structure": {"cell": {"a": 17.016, "b": 5.668, "c": 6.861, "beta": 114.34}, "sites": [["Sr", "4i", 0.1204, 0, 0.7147], ["Sr", "4i", 0.2128, 0, 0.2879], ["Sr", "4i", 0.4494, 0, 0.713], ["In", "2a", 0, 0, 0], ["Ru", "4i", 0.3316, 0, 0.0038], ["O", "4e", 0.25, 0.25, 0], ["O", "4i", 0.0616, 0, 0.337], ["O", "4i", 0.2799, 0, 0.6844], ["O", "4i", 0.3806, 0, 0.3197], ["O", "8j", 0.0866, 0.2628, -0.0073]], "relaxed_in": "r²SCAN", "starting_structure": "a guess, made by putting other elements into another crystal's structure, and relaxing or resizing it with learned potentials"}, "ground_state": {"method": "r²SCAN", "program": "dft", "energy_above_hull_meV_per_atom": 0}, "notes_on_the_results": {"notes": ["By their coarse meshes of k-points, the list's energies can be several meV off.", "The polarisation is averaged over about 0.1 eV, and is negative since it favours the minority spin.", "The magnetic order is undecided, since the lowest states are too close to rank with confidence. One of them has opposed spins and no net moment, and the values are for another. The pairs that O bridges at over 140° are Ru–O–Ru at 3.95 Å (180°).", "This is the lowest state found from 19 collinear starts. The list's distances and energies, per Ru, are from rougher runs with fewer k-points, on the structure relaxed from parallel spins. With the two compared states relaxed and with the full k-points, the best other state lies 1.5 meV per Ru higher. The list leaves out further states, from +12.9 up.", "It is a half-metal, with its gap in the majority spin.", "The ground state leaves out spin–orbit coupling, which is strong on Ru, and can change or remove the moments, and with them the order and any gap."]}}